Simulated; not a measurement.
{"series": "Adsorption of the hydrides of group 15 on Ge(100)-(2×1), with one OH and one H on each dimer, and every OH on the same side of the row", "what_changes": "the element", "about": "These values are gathered from the members' own records, and the series may have further members that aren't given here. A pair of members is compared in the methods that have both. The methods disagree on it if two put it in opposite orders, each by more than any stated margin, and it's otherwise too close to tell if one is within that margin. Signs are counted likewise. A percentage is null where the mean size is within the margin. Agreement between methods doesn't show that they're right.", "quantities": [{"quantity": "adsorption energy, in eV", "methods_and_checks": ["Plane-wave PAW DFT, with one adsorbate in a periodic slab's cell. A learned potential proposed the poses, r²SCAN+rVV10 relaxed the best, and the other functionals took its lowest structure, which they relaxed again on metals and left as it was elsewhere, so another form may be lower in them. Each value is for the lowest structure found in which the adsorbate stays whole, counted from the clean slab and the free adsorbate, and is negative for binding. A member that reacted in every start, or in effect in its lowest structure, is missing. Reactions weren't searched for and no barrier was calculated, so a member with no remark on a lower product may be only metastable too. Members can also differ in their cell, as each one's coverage shows, and unlike surfaces in their slab's thickness and in how fully they're ended."], "members": [{"member": "NH3", "note": "0.8 per nm²; hydrogen-bonded; its class is unchecked against measurements", "r²SCAN+rVV10": -0.68, "rev-vdW-DF2": -0.66, "RPBE-D3": -0.62, "HSE06-D3": -0.67, "ωB97M-V": -0.6}, {"member": "PH3", "note": "0.8 per nm²; no bond to the surface; its class is unchecked against measurements", "r²SCAN+rVV10": -0.34, "rev-vdW-DF2": -0.33, "RPBE-D3": -0.31, "HSE06-D3": -0.38, "ωB97M-V": -0.32}, {"member": "AsH3", "note": "0.8 per nm²; no bond to the surface; its class is unchecked against measurements", "r²SCAN+rVV10": -0.31, "rev-vdW-DF2": -0.28, "RPBE-D3": -0.28, "HSE06-D3": -0.39, "ωB97M-V": -0.33}], "agreement": {"margin": 0.05, "all methods": {"on_each_member's_sign": {"agree": 3, "disagree": 0}, "on_each_pair's_order": {"agree": 2, "disagree": 0, "too_close_to_tell": 1}}, "rev-vdW-DF2 against r²SCAN+rVV10": {"on_each_member's_sign": {"agree": 3, "disagree": 0}, "on_each_pair's_order": {"agree": 2, "disagree": 0, "too_close_to_tell": 1}, "mean_difference": 0.02, "mean_absolute_difference_as_percent_of_the_mean_size": 4.5, "mean_absolute_difference_in_changes_between_members_as_percent_of_their_mean_size": 5.4}, "RPBE-D3 against r²SCAN+rVV10": {"on_each_member's_sign": {"agree": 3, "disagree": 0}, "on_each_pair's_order": {"agree": 2, "disagree": 0, "too_close_to_tell": 1}, "mean_difference": 0.04, "mean_absolute_difference_as_percent_of_the_mean_size": 9.0, "mean_absolute_difference_in_changes_between_members_as_percent_of_their_mean_size": 8.1}, "HSE06-D3 against r²SCAN+rVV10": {"on_each_member's_sign": {"agree": 3, "disagree": 0}, "on_each_pair's_order": {"agree": 2, "disagree": 0, "too_close_to_tell": 1}, "mean_difference": -0.0367, "mean_absolute_difference_as_percent_of_the_mean_size": 9.8, "mean_absolute_difference_in_changes_between_members_as_percent_of_their_mean_size": 24.3}, "ωB97M-V against r²SCAN+rVV10": {"on_each_member's_sign": {"agree": 3, "disagree": 0}, "on_each_pair's_order": {"agree": 2, "disagree": 0, "too_close_to_tell": 1}, "mean_difference": 0.0267, "mean_absolute_difference_as_percent_of_the_mean_size": 9.0, "mean_absolute_difference_in_changes_between_members_as_percent_of_their_mean_size": 27.0}}}]}